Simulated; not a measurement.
{"series": "Ordered monolayers: R = pentafluorophenyl; bare Rh(111); 3.22 molecules per nm²", "what_changes": "the head", "about": "These values are gathered from the members' own records, and the series may have further members that aren't given here. A pair of members is compared in the methods that have both. The methods disagree on it if two put it in opposite orders, each by more than any stated margin, and it's otherwise too close to tell if one is within that margin. Signs are counted likewise. A percentage is null where the mean size is within the margin. Agreement between methods doesn't show that they're right.", "quantities": [{"quantity": "the energy of the equation, per molecule, in eV", "methods_and_checks": ["Plane-wave PAW DFT in VASP 6.6.1, at 0 K with no vibrations. rev-vdW-DF2 relaxed the structures, and r²SCAN+rVV10, optB88-vdW and BEEF-vdW are single points on those. These calculations missed our marks against measured monolayers, as their changes of work function are off by 69 to 87%, mostly too negative, and their energies are unchecked. A second, harder search of 55 random layers found a packing over 0.1 eV lower for 3 of them, by up to 0.3 eV (16%). It moved their changes of work function, which depend strongly on the packing, by about 0.14 eV (12%) on average, and by up to 1.6 eV."], "members": [{"member": "R–COOH → RCOO* + ½ H₂", "note": "This layer is overcrowded: in rev-vdW-DF2 that of 2.68 per nm², at -1.65 eV a molecule, is lower even per area. A ring has leant over, and binds the metal through its own carbons, so its values are unlike an upright layer's, which in BEEF-vdW is often the lower.", "rev-vdW-DF2": -1.36, "r²SCAN+rVV10": -1.79, "optB88-vdW": -1.46, "BEEF-vdW": -0.45}, {"member": "R–PO(OH)₂ → RPO₃H* + ½ H₂", "rev-vdW-DF2": -1.82, "r²SCAN+rVV10": -2.23, "optB88-vdW": -2.09, "BEEF-vdW": -1.25}, {"member": "R–SH → RS* + ½ H₂", "note": "This layer is overcrowded: in rev-vdW-DF2 that of 2.68 per nm², at -2.77 eV a molecule, is lower even per area. A ring has leant over, and binds the metal through its own carbons, so its values are unlike an upright layer's, which in BEEF-vdW is often the lower.", "rev-vdW-DF2": -2.29, "r²SCAN+rVV10": -2.71, "optB88-vdW": -2.2, "BEEF-vdW": -1.32}], "agreement": {"margin": 0.1, "all methods": {"on_each_member's_sign": {"agree": 3, "disagree": 0}, "on_each_pair's_order": {"agree": 2, "disagree": 0, "too_close_to_tell": 1}}, "r²SCAN+rVV10 against rev-vdW-DF2": {"on_each_member's_sign": {"agree": 3, "disagree": 0}, "on_each_pair's_order": {"agree": 3, "disagree": 0}, "mean_difference": -0.42, "mean_absolute_difference_as_percent_of_the_mean_size": 23.0, "mean_absolute_difference_in_changes_between_members_as_percent_of_their_mean_size": 2.2}, "optB88-vdW against rev-vdW-DF2": {"on_each_member's_sign": {"agree": 3, "disagree": 0}, "on_each_pair's_order": {"agree": 3, "disagree": 0}, "mean_difference": -0.0933, "mean_absolute_difference_as_percent_of_the_mean_size": 8.4, "mean_absolute_difference_in_changes_between_members_as_percent_of_their_mean_size": 38.7}, "BEEF-vdW against rev-vdW-DF2": {"on_each_member's_sign": {"agree": 3, "disagree": 0}, "on_each_pair's_order": {"agree": 2, "disagree": 0, "too_close_to_tell": 1}, "mean_difference": 0.817, "mean_absolute_difference_as_percent_of_the_mean_size": 44.8, "mean_absolute_difference_in_changes_between_members_as_percent_of_their_mean_size": 43.0}}}, {"quantity": "the change of work function, in eV", "methods_and_checks": ["Plane-wave PAW DFT in VASP 6.6.1, at 0 K with no vibrations. rev-vdW-DF2 relaxed the structures, and r²SCAN+rVV10, optB88-vdW and BEEF-vdW are single points on those. These calculations missed our marks against measured monolayers, as their changes of work function are off by 69 to 87%, mostly too negative, and their energies are unchecked. A second, harder search of 55 random layers found a packing over 0.1 eV lower for 3 of them, by up to 0.3 eV (16%). It moved their changes of work function, which depend strongly on the packing, by about 0.14 eV (12%) on average, and by up to 1.6 eV."], "members": [{"member": "R–COOH → RCOO* + ½ H₂", "note": "This layer is overcrowded: in rev-vdW-DF2 that of 2.68 per nm², at -1.65 eV a molecule, is lower even per area. A ring has leant over, and binds the metal through its own carbons, so its values are unlike an upright layer's, which in BEEF-vdW is often the lower.", "rev-vdW-DF2": 1.02, "r²SCAN+rVV10": 1.14, "optB88-vdW": 1.1, "BEEF-vdW": 1.27}, {"member": "R–PO(OH)₂ → RPO₃H* + ½ H₂", "rev-vdW-DF2": -0.46, "r²SCAN+rVV10": -0.43, "optB88-vdW": -0.4, "BEEF-vdW": -0.22}, {"member": "R–SH → RS* + ½ H₂", "note": "This layer is overcrowded: in rev-vdW-DF2 that of 2.68 per nm², at -2.77 eV a molecule, is lower even per area. A ring has leant over, and binds the metal through its own carbons, so its values are unlike an upright layer's, which in BEEF-vdW is often the lower.", "rev-vdW-DF2": 0.0, "r²SCAN+rVV10": 0.04, "optB88-vdW": 0.08, "BEEF-vdW": 0.24}], "agreement": {"margin": 0.3, "all methods": {"on_each_member's_sign": {"agree": 1, "disagree": 0, "too_close_to_tell": 2}, "on_each_pair's_order": {"agree": 3, "disagree": 0}}, "r²SCAN+rVV10 against rev-vdW-DF2": {"on_each_member's_sign": {"agree": 2, "disagree": 0, "too_close_to_tell": 1}, "on_each_pair's_order": {"agree": 3, "disagree": 0}, "mean_difference": 0.0633, "mean_absolute_difference_as_percent_of_the_mean_size": 12.8, "mean_absolute_difference_in_changes_between_members_as_percent_of_their_mean_size": 6.1}, "optB88-vdW against rev-vdW-DF2": {"on_each_member's_sign": {"agree": 2, "disagree": 0, "too_close_to_tell": 1}, "on_each_pair's_order": {"agree": 3, "disagree": 0}, "mean_difference": 0.0733, "mean_absolute_difference_as_percent_of_the_mean_size": 14.9, "mean_absolute_difference_in_changes_between_members_as_percent_of_their_mean_size": 1.4}, "BEEF-vdW against rev-vdW-DF2": {"on_each_member's_sign": {"agree": 1, "disagree": 0, "too_close_to_tell": 2}, "on_each_pair's_order": {"agree": 3, "disagree": 0}, "mean_difference": 0.243, "mean_absolute_difference_as_percent_of_the_mean_size": 49.3, "mean_absolute_difference_in_changes_between_members_as_percent_of_their_mean_size": 0.7}}}]}